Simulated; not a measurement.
{"material": "Pnnm FeSe₂(010) on P6₃/mmc MoTe₂(0001)", "family": "junctions of semiconductors and insulators", "design": {"substrate": "MoTe2", "film": "FeSe2", "fit": 1}, "method": "One abrupt interface between two stoichiometric slabs in vacuum, at 0 K, with the film strained to the substrate. Indices are on the axes of each space group's standard setting. Each crystal was relaxed beforehand in r²SCAN+rVV10 in VASP. The learned potential PET-MAD ranked its faces and endings, and with D3 chose the arrangement, and but for magnetic metals and some other magnets set the film's thinning and inner displacements and each slab's far face, which DFT holds as they are. r²SCAN+rVV10 in our DFT code (PAW, 480 eV, dipole correction) relaxed up to 6 Å on each side of the interface, and the same atoms of each slab alone, for up to three pairs of endings. The values are those of the pair with the highest work of separation less the cost of its two cuts, which is the potential's less what the bare slabs gain in DFT. Band edges are those of the unstrained bulk crystals in HSE06, plus any spin–orbit shift, lined up by the atoms' potentials in each slab's middle, and followed to the interface along any field there. The spin–orbit shifts of MoTe₂ and FeSe₂ are from r²SCAN in VASP.", "check_against_measurements": {"summary": "The valence offsets were compared with published measurements on 103 pairs, whatever face was measured, and the conduction offsets on 40, many of them derived from measured gaps. They were 0.91 and 0.93 eV off (root mean square). Half of the valence offsets were within 0.38 eV, but 19 missed by over 1 eV, and the worst by 3.9 eV. Sorted afterwards, those with a face that is said to be made neutral by a partly filled plane, or with a warning of a field, did no better than predicting no change, and those with a gap of over 6 eV were about 1.2 eV off. The work and the dipole are unchecked. About a fifth of the library was added after this comparison: most of its magnets, ordered alloys and semimetals, every crystal of over 24 atoms, and those with Pr, Nd or a noble gas.", "properties": {"valence offset": {"bar": "missed, with a mean error in a change of 0.92 eV, against a bar of 0.35 and 1.76 for predicting no change", "least_change_taken_as_resolved": "0.95 eV"}, "conduction offset": {"bar": "missed, with a mean error in a change of 0.70 eV, against a bar of 0.35 and 1.42 for predicting no change", "least_change_taken_as_resolved": "0.95 eV"}}}, "warnings": ["Nothing tests how far the two crystals would react in time, or whether this interface could be grown. Other faces, endings or oxygen contents can give very different values."], "caution": "Some of these results are doubtful; see the notes after them.", "substrate": {"formula": "MoTe2", "space_group": "P6_3/mmc", "lattice_lengths_A": [3.546, 3.546, 14.239], "face": "(0001)", "cells_in_the_ending": 1, "outer_planes_before_relaxing": "Te, Mo at 1.8 Å", "on_the_relaxed_bare_face": "each element's outermost atom lies at a depth of 0.0 Å for Te and 1.8 Å for Mo", "hse06_gap_eV": 1.19, "r2scan_rvv10_gap_without_spin_orbit_coupling_eV": 0.9, "spin_orbit_coupling_included": true, "bare_ionisation_energy_eV": 5.14, "bare_electron_affinity_eV": 3.95}, "film": {"formula": "FeSe2", "space_group": "Pnnm", "lattice_lengths_A": [4.77, 5.745, 3.572], "face": "(010)", "cells_in_the_ending": 1, "outer_planes_before_relaxing": "Se, Fe at 0.8 Å, Se at 1.5 Å, Se at 2.9 Å", "on_the_relaxed_bare_face": "each element's outermost atom lies at a depth of 0.0 Å for Se and 0.9 Å for Fe", "note": "The lattice lengths are the unstrained crystal's, and the bare levels the strained film's.", "hse06_gap_eV": 1.55, "r2scan_rvv10_gap_without_spin_orbit_coupling_eV": 0.79, "spin_orbit_coupling_included": true, "bare_ionisation_energy_eV": 5.57, "bare_electron_affinity_eV": 4.01}, "fit": "4 cells of FeSe₂(010) on 6 of MoTe₂(0001), with [001] along [11-20], in 65.3 Å² and 168 atoms; the film is strained by −0.7% and −3.4% in the plane and +1.0% along its normal", "values": {"valence_offset_eV": -0.2, "conduction_offset_eV": 0.16, "work_of_separation_J_per_m2": 0.31, "shortest_distance_across_A": 3.48, "interface_dipole_eV": 0.23, "alignment": "straddling (type I), with the lower conduction edge in MoTe₂ and the higher valence edge in MoTe₂"}, "standard_errors": {}, "definitions": {"valence_offset_eV": "The film's valence edge less the substrate's.", "conduction_offset_eV": "The film's conduction edge less the substrate's.", "work_of_separation_J_per_m2": "The energy to part the interface into two relaxed slabs, with the film still strained.", "shortest_distance_across_A": "The shortest distance between an atom of the substrate and one of the film.", "interface_dipole_eV": "How far joining raises the film's levels against the substrate's, from where a common vacuum level puts them."}, "search": ["the learned potential PET-MAD, with D3's dispersion, relaxed 32 placings, and has a work of separation of 0.38 J/m² for this one", "MoTe₂ ends, before relaxing and in one cell of its face, in Te, Mo at 1.8 Å", "FeSe₂ ends, before relaxing and in one cell of its face, in Se, Fe at 0.8 Å, Se at 1.5 Å, Se at 2.9 Å"], "other_endings": [], "bonding": "shortest distance across 3.48 Å (Se–Te, the film's atom first); contacts within 1.17 times their covalent radii and 0.7 Å of both atoms' shortest: none", "structure": {"cell_A": [[3.546, 0.0, 0.0], [0.0, 18.425, 0.0], [0.0, 0.0, 64.0]], "symbols": "Te Mo Te Te Mo Te Te Mo Te Te Mo Te Te Mo Te Te Mo Te Te Mo Te Te Mo Te Te Mo Te Te Mo Te Te Mo Te Te Mo Te Te Mo Te Te Mo Te Te Mo Te Te Mo Te Te Mo Te Te Mo Te Te Mo Te Te Mo Te Te Mo Te Te Mo Te Te Mo Te Te Mo Te Se Fe Se Se Fe Se Se Fe Se Se Fe Se Se Fe Se Se Fe Se Se Fe Se Se Fe Se Se Fe Se Se Fe Se Se Fe Se Se Fe Se Se Fe Se Se Fe Se Se Fe Se Se Fe Se Se Fe Se Se Fe Se Se Fe Se Se Fe Se Se Fe Se Se Fe Se Se Fe Se Se Fe Se Se Fe Se Se Fe Se Se Fe Se Se Fe Se Se Fe Se Se Fe Se Se Fe Se Se Fe Se", "substrate_atoms": 72, "positions_from_the_learned_potential_A": [[1.77, 1.02, 7.04], [3.54, 2.05, 8.83], [1.77, 1.02, 10.62], [0.0, 2.05, 14.1], [1.77, 1.02, 15.89], [0.0, 2.05, 17.69], [1.77, 1.02, 21.22], [0.0, 2.05, 23.01], [1.77, 1.02, 24.81], [3.52, 2.06, 28.29], [1.74, 1.05, 30.09], [3.51, 2.1, 31.86], [3.54, 4.09, 7.04], [1.77, 5.12, 8.83], [3.54, 4.09, 10.62], [1.77, 5.12, 14.1], [3.55, 4.09, 15.89], [1.77, 5.12, 17.69], [3.55, 4.09, 21.22], [1.77, 5.12, 23.01], [3.55, 4.09, 24.81], [1.77, 5.16, 28.27], [3.54, 4.13, 30.05], [1.78, 5.13, 31.85], [1.77, 7.17, 7.04], [3.54, 8.19, 8.83], [1.77, 7.16, 10.62], [3.55, 8.19, 14.1], [1.77, 7.17, 15.89], [3.55, 8.19, 17.69], [1.77, 7.17, 21.22], [3.55, 8.19, 23.01], [1.77, 7.17, 24.81], [3.53, 8.21, 28.3], [1.76, 7.19, 30.1], [3.53, 8.22, 31.91], [3.54, 10.24, 7.04], [1.77, 11.26, 8.83], [3.54, 10.24, 10.62], [1.77, 11.26, 14.1], [3.55, 10.24, 15.89], [1.77, 11.26, 17.69], [3.55, 10.24, 21.22], [1.77, 11.26, 23.01], [3.55, 10.24, 24.81], [1.75, 11.27, 28.28], [3.53, 10.26, 30.09], [1.76, 11.31, 31.86], [1.77, 13.31, 7.04], [3.54, 14.33, 8.83], [1.77, 13.31, 10.62], [3.55, 14.33, 14.1], [1.77, 13.31, 15.89], [3.55, 14.33, 17.69], [1.77, 13.31, 21.22], [3.55, 14.33, 23.01], [1.77, 13.31, 24.81], [3.5, 14.37, 28.27], [1.73, 13.33, 30.05], [3.49, 14.34, 31.84], [3.54, 16.38, 7.04], [1.77, 17.4, 8.83], [3.54, 16.38, 10.62], [1.77, 17.4, 14.1], [3.55, 16.38, 15.89], [1.77, 17.4, 17.69], [3.55, 16.38, 21.22], [1.77, 17.4, 23.01], [3.55, 16.38, 24.81], [1.74, 17.42, 28.31], [3.51, 16.41, 30.1], [1.74, 17.43, 31.92], [2.55, 17.33, 56.96], [0.78, 0.16, 56.03], [2.55, 1.56, 55.42], [0.78, 17.68, 54.01], [2.55, 2.55, 53.24], [0.78, 1.23, 52.48], [2.55, 17.35, 51.12], [0.78, 0.25, 50.35], [2.55, 1.58, 49.58], [0.78, 17.7, 48.22], [2.55, 2.56, 47.45], [0.78, 1.23, 46.69], [2.55, 17.35, 45.32], [0.78, 0.25, 44.55], [2.55, 1.58, 43.78], [0.78, 17.7, 42.42], [2.55, 2.56, 41.65], [0.78, 1.23, 40.89], [2.56, 17.35, 39.52], [0.79, 0.25, 38.77], [2.56, 1.56, 37.99], [0.8, 17.69, 36.6], [2.56, 2.47, 35.97], [0.79, 1.21, 35.06], [2.55, 12.73, 56.96], [0.78, 13.98, 56.03], [2.55, 15.38, 55.42], [0.78, 13.07, 54.01], [2.55, 16.37, 53.24], [0.78, 15.04, 52.48], [2.55, 12.74, 51.12], [0.78, 14.07, 50.35], [2.55, 15.4, 49.58], [0.78, 13.1, 48.22], [2.55, 16.37, 47.45], [0.78, 15.05, 46.69], [2.55, 12.74, 45.32], [0.78, 14.07, 44.55], [2.55, 15.4, 43.78], [0.78, 13.1, 42.42], [2.55, 16.37, 41.65], [0.78, 15.05, 40.89], [2.56, 12.74, 39.52], [0.78, 14.07, 38.76], [2.56, 15.38, 37.99], [0.78, 13.07, 36.58], [2.58, 16.3, 35.98], [0.82, 15.07, 35.07], [2.55, 8.12, 56.96], [0.78, 9.38, 56.03], [2.55, 10.78, 55.42], [0.78, 8.46, 54.01], [2.55, 11.77, 53.24], [0.78, 10.44, 52.48], [2.55, 8.14, 51.12], [0.78, 9.47, 50.35], [2.55, 10.79, 49.58], [0.78, 8.49, 48.22], [2.55, 11.77, 47.45], [0.78, 10.44, 46.69], [2.55, 8.14, 45.32], [0.78, 9.47, 44.55], [2.55, 10.79, 43.78], [0.78, 8.49, 42.42], [2.55, 11.77, 41.65], [0.78, 10.44, 40.89], [2.55, 8.14, 39.52], [0.77, 9.46, 38.76], [2.54, 10.77, 37.99], [0.75, 8.48, 36.59], [2.54, 11.69, 35.97], [0.76, 10.42, 35.06], [2.55, 3.51, 56.96], [0.78, 4.77, 56.03], [2.55, 6.17, 55.42], [0.78, 3.86, 54.01], [2.55, 7.16, 53.24], [0.78, 5.83, 52.48], [2.55, 3.53, 51.12], [0.78, 4.86, 50.35], [2.55, 6.19, 49.58], [0.78, 3.89, 48.22], [2.55, 7.16, 47.45], [0.78, 5.84, 46.69], [2.55, 3.53, 45.32], [0.78, 4.86, 44.55], [2.55, 6.19, 43.78], [0.78, 3.89, 42.42], [2.55, 7.16, 41.65], [0.78, 5.84, 40.89], [2.55, 3.53, 39.52], [0.78, 4.86, 38.76], [2.54, 6.16, 37.99], [0.78, 3.86, 36.57], [2.52, 7.09, 35.98], [0.73, 5.86, 35.06]], "relaxed_positions_A": [[1.77, 1.02, 7.04], [3.54, 2.05, 8.83], [1.77, 1.02, 10.62], [0.0, 2.05, 14.1], [1.77, 1.02, 15.89], [0.0, 2.05, 17.69], [1.77, 1.02, 21.22], [0.0, 2.05, 23.01], [1.77, 1.02, 24.81], [3.52, 2.04, 28.26], [1.75, 1.03, 30.07], [3.52, 2.09, 31.83], [3.54, 4.09, 7.04], [1.77, 5.12, 8.83], [3.54, 4.09, 10.62], [1.77, 5.12, 14.1], [3.55, 4.09, 15.89], [1.77, 5.12, 17.69], [3.55, 4.09, 21.22], [1.77, 5.12, 23.01], [3.55, 4.09, 24.81], [1.78, 5.15, 28.23], [3.56, 4.11, 30.01], [1.8, 5.11, 31.81], [1.77, 7.17, 7.04], [3.54, 8.19, 8.83], [1.77, 7.16, 10.62], [3.55, 8.19, 14.1], [1.77, 7.17, 15.89], [3.55, 8.19, 17.69], [1.77, 7.17, 21.22], [3.55, 8.19, 23.01], [1.77, 7.17, 24.81], [3.54, 8.2, 28.27], [1.76, 7.17, 30.06], [3.53, 8.19, 31.87], [3.54, 10.24, 7.04], [1.77, 11.26, 8.83], [3.54, 10.24, 10.62], [1.77, 11.26, 14.1], [3.55, 10.24, 15.89], [1.77, 11.26, 17.69], [3.55, 10.24, 21.22], [1.77, 11.26, 23.01], [3.55, 10.24, 24.81], [1.76, 11.25, 28.26], [3.54, 10.24, 30.07], [1.77, 11.3, 31.83], [1.77, 13.31, 7.04], [3.54, 14.33, 8.83], [1.77, 13.31, 10.62], [3.55, 14.33, 14.1], [1.77, 13.31, 15.89], [3.55, 14.33, 17.69], [1.77, 13.31, 21.22], [3.55, 14.33, 23.01], [1.77, 13.31, 24.81], [3.5, 14.36, 28.23], [1.73, 13.32, 30.01], [3.49, 14.31, 31.8], [3.54, 16.38, 7.04], [1.77, 17.4, 8.83], [3.54, 16.38, 10.62], [1.77, 17.4, 14.1], [3.55, 16.38, 15.89], [1.77, 17.4, 17.69], [3.55, 16.38, 21.22], [1.77, 17.4, 23.01], [3.55, 16.38, 24.81], [1.75, 17.41, 28.27], [3.52, 16.39, 30.06], [1.75, 17.4, 31.87], [2.55, 17.34, 57.02], [0.78, 0.17, 56.08], [2.55, 1.57, 55.48], [0.78, 17.68, 54.07], [2.55, 2.56, 53.3], [0.78, 1.23, 52.54], [2.55, 17.35, 51.17], [0.78, 0.26, 50.41], [2.55, 1.59, 49.64], [0.78, 17.71, 48.27], [2.55, 2.56, 47.51], [0.78, 1.23, 46.74], [2.55, 17.35, 45.37], [0.78, 0.26, 44.61], [2.55, 1.59, 43.84], [0.78, 17.71, 42.47], [2.55, 2.56, 41.71], [0.78, 1.23, 40.94], [2.56, 17.36, 39.58], [0.79, 0.26, 38.82], [2.56, 1.56, 38.06], [0.82, 17.69, 36.68], [2.57, 2.5, 36.01], [0.8, 1.2, 35.09], [2.55, 12.73, 57.02], [0.78, 13.99, 56.08], [2.55, 15.39, 55.48], [0.78, 13.07, 54.07], [2.55, 16.38, 53.3], [0.78, 15.05, 52.54], [2.55, 12.75, 51.17], [0.78, 14.08, 50.41], [2.55, 15.4, 49.64], [0.78, 13.1, 48.27], [2.55, 16.38, 47.51], [0.78, 15.05, 46.74], [2.55, 12.75, 45.37], [0.78, 14.08, 44.61], [2.55, 15.4, 43.84], [0.78, 13.1, 42.47], [2.55, 16.38, 41.71], [0.78, 15.05, 40.94], [2.55, 12.75, 39.58], [0.78, 14.07, 38.81], [2.56, 15.38, 38.06], [0.77, 13.06, 36.66], [2.59, 16.33, 36.03], [0.84, 15.08, 35.13], [2.55, 8.12, 57.02], [0.78, 9.38, 56.08], [2.55, 10.78, 55.48], [0.78, 8.47, 54.07], [2.55, 11.77, 53.3], [0.78, 10.44, 52.54], [2.55, 8.14, 51.17], [0.78, 9.47, 50.41], [2.55, 10.8, 49.64], [0.78, 8.5, 48.27], [2.55, 11.77, 47.51], [0.78, 10.45, 46.74], [2.55, 8.14, 45.37], [0.78, 9.47, 44.61], [2.55, 10.8, 43.84], [0.78, 8.5, 42.47], [2.55, 11.77, 41.71], [0.78, 10.45, 40.94], [2.54, 8.15, 39.58], [0.77, 9.47, 38.81], [2.54, 10.78, 38.06], [0.74, 8.48, 36.67], [2.54, 11.71, 36.01], [0.76, 10.41, 35.09], [2.55, 3.52, 57.02], [0.78, 4.77, 56.08], [2.55, 6.17, 55.48], [0.78, 3.86, 54.07], [2.55, 7.17, 53.3], [0.78, 5.84, 52.54], [2.55, 3.54, 51.17], [0.78, 4.87, 50.41], [2.55, 6.19, 49.64], [0.78, 3.89, 48.27], [2.55, 7.17, 47.51], [0.78, 5.84, 46.74], [2.55, 3.54, 45.37], [0.78, 4.87, 44.61], [2.55, 6.19, 43.84], [0.78, 3.89, 42.47], [2.55, 7.17, 41.71], [0.78, 5.84, 40.94], [2.55, 3.54, 39.58], [0.78, 4.86, 38.81], [2.54, 6.17, 38.06], [0.79, 3.85, 36.66], [2.51, 7.11, 36.03], [0.72, 5.86, 35.12]], "largest_force_eV_per_A": 0.019}, "notes_on_the_results": {"warnings": ["Alone, the slab of FeSe₂ has states deep in its gap, as a face that isn't fully reconstructed does. Its bare levels, the dipole and the work may therefore be far from a real surface's, and so may the line-up where the crystals hardly bond.", "The comparison with measurements had no search of the whole zone, and took every spin–orbit shift from r²SCAN, so it doesn't test how the edges of FeSe₂ are found here."]}, "run_times": ["structure search with the learned potential PET-MAD and D3 (168 atoms): 147 s on 16 vCPUs (Intel Xeon).", "r²SCAN+rVV10 potentials and edges of a bulk crystal in our DFT code, 2 runs (6 atoms): 4 to 6 s each on 16 vCPUs (AMD EPYC).", "HSE06 band edges of a bulk crystal in our DFT code, 2 runs (6 atoms): 12 to 31 s each on 16 vCPUs (AMD EPYC, Intel Xeon).", "r²SCAN+rVV10 relaxation of a slab in our DFT code, 3 runs (72 to 168 atoms): 293 to 10,307 s each on 16 vCPUs (Intel Xeon).", "r²SCAN+rVV10 single point of a slab in our DFT code, 3 runs (72 to 168 atoms): 87 to 1,731 s each on 16 vCPUs (AMD EPYC, Intel Xeon).", "HSE06 band edges of MoTe₂, at listed points and over the zone, in our DFT code (6 atoms): 16 s on 16 vCPUs (AMD EPYC).", "HSE06 band edges of FeSe₂, at listed points and over the zone, in our DFT code (6 atoms): 11 s on 16 vCPUs (AMD EPYC)."]}